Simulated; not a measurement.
{"formula": "Fr2Te2Se3", "space_group": "C2/m", "property": "Bader charges", "method": {"name": "r²SCAN+rVV10, with Bader's analysis of the density", "program": "our DFT code", "known_error": "In our tests on over 100 crystals, our DFT code's and VASP's mean charges of an element differed by 0.01 e in the median, and by about 0.3 e at most, in perchlorates, where our DFT code's match a calculation with all the electrons."}, "notes": ["Sites are numbered by element in the order of the structure's list, and are given only where an element's atoms differ by 0.05 e or more.", "A Bader charge is not an oxidation state: in a salt it's usually smaller, and in an alloy it also counts how the atoms share the space.", "Our own script averages the atoms' charges, and gives any maximum of the density on a bond between two like atoms of a non-metal or metalloid to those atoms.", "Electrons between the atoms, as in an electride, count as an atom's unless the density has a maximum there.", "The values leave out spin–orbit coupling.", "The remaining notes are on the crystal's structure and ground state.", "Nearly all the compounds of Fr from which the hull is built are copies of like elements' compounds, so a missing competing phase is likelier than usual."], "caution": "The crystal's structure or ground state is in some doubt; see the notes after the results.", "structure": {"cell": {"a": 13.769, "b": 5.459, "c": 7.334, "beta": 73.4}, "sites": [["Fr", "4i", 0.3962, 0, 0.7806], ["Te", "4i", 0.146, 0, 0.6472], ["Se", "2a", 0, 0, 0], ["Se", "4i", 0.3114, 0, 0.3129]], "relaxed_in": "r²SCAN+rVV10", "starting_structure": "a guess, made by putting other elements into another crystal's structure, with its cell estimated from like compounds, by learned potentials and a fit to DFT's volumes"}, "values": {"mean_charges_e": {"Fr": 0.8, "Te": 0.22, "Se": -0.68}, "charges_of_unlike_sites_e": {"Se1": -0.88, "Se2": -0.58}, "mean_basin_volumes_Å3": {"Fr": 43.9, "Te": 35.4, "Se": 35.1}}, "ground_state": {"method": "r²SCAN+rVV10", "program": "our DFT code", "energy_above_hull_meV_per_atom": 45, "magnetic_order": "none"}, "notes_on_the_results": {"notes": ["The remaining notes are on the crystal's structure and ground state.", "The crystal's relaxation moved far from the starting structure.", "The ground state's bands, in r²SCAN+rVV10, touch or overlap only slightly, and that functional can close a real gap."]}, "run_times": {"this_property": ["Our DFT code, r²SCAN+rVV10 single point with Bader charges (7 atoms, 360 k-points): 31 s on 16 vCPUs (Intel Xeon)."]}}